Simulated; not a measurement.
{"series": "The cleavage of tetragonal crystals on (1 0 0)", "what_changes": "the crystal", "about": "These values are gathered from the members' own records, and the series may have further members that aren't given here. A pair of members is compared in the methods that have both. The methods disagree on it if two put it in opposite orders, each by more than any stated margin, and it's otherwise too close to tell if one is within that margin. Signs are counted likewise. A percentage is null where the mean size is within the margin. Agreement between methods doesn't show that they're right.", "quantities": [{"quantity": "the lowest relaxed work of separation, in J/m²", "methods_and_checks": ["The work of separation is the energy to part the crystal at a cut, per unit area, and so is the sum of the two new faces' energies. The rigid one moves the two sides apart with no atom relaxed, and the traction is its slope with the opening. r²SCAN relaxed a member in VASP 6.6.1 (a patched build), and any other functional is a single point on its structures, strained to its own lattice but for HSE06 and r²SCAN+rVV10. On the cases calculated so far, the main method missed its check against published measurements, most of them taken from abstracts or at second hand: Griffith's toughness was off by 31% (0.18 MPa√m) at the median of 37 measured planes of brittle crystals, and too low in 25, and the order was right in 92% of the pairs whose measurements differ by over 30%. The plane of lowest toughness was one that is seen to cleave most readily in 36 of 47 crystals."], "members": [{"member": "ZrO2", "note": "The clean slab's relaxation reaches its held middle, whose bonds changed by up to 4.5% and whose forces reach 1.1 eV/Å. So a thicker slab may give a lower work. ", "r2SCAN": 2.85, "PBEsol": 2.65, "r2SCAN+rVV10": 3.36, "HSE06": 2.62}, {"member": "HfO2", "note": "The clean slab's relaxation reaches its held middle, whose bonds changed by up to 5.4% and whose forces reach 1.3 eV/Å. So a thicker slab may give a lower work. ", "r2SCAN": 2.99, "PBEsol": 2.78, "r2SCAN+rVV10": 3.55, "HSE06": 2.69}], "agreement": {"margin": 0.03, "all methods": {"on_each_member's_sign": {"agree": 2, "disagree": 0}, "on_each_pair's_order": {"agree": 1, "disagree": 0}}, "PBEsol against r2SCAN": {"on_each_member's_sign": {"agree": 2, "disagree": 0}, "on_each_pair's_order": {"agree": 1, "disagree": 0}, "mean_difference": -0.205, "mean_absolute_difference_as_percent_of_the_mean_size": 7.0, "mean_absolute_difference_in_changes_between_members_as_percent_of_their_mean_size": 7.1}, "r2SCAN+rVV10 against r2SCAN": {"on_each_member's_sign": {"agree": 2, "disagree": 0}, "on_each_pair's_order": {"agree": 1, "disagree": 0}, "mean_difference": 0.535, "mean_absolute_difference_as_percent_of_the_mean_size": 18.3, "mean_absolute_difference_in_changes_between_members_as_percent_of_their_mean_size": 35.7}, "HSE06 against r2SCAN": {"on_each_member's_sign": {"agree": 2, "disagree": 0}, "on_each_pair's_order": {"agree": 1, "disagree": 0}, "mean_difference": -0.265, "mean_absolute_difference_as_percent_of_the_mean_size": 9.1, "mean_absolute_difference_in_changes_between_members_as_percent_of_their_mean_size": 50.0}}}, {"quantity": "the rigid work of separation, in J/m²", "methods_and_checks": ["The work of separation is the energy to part the crystal at a cut, per unit area, and so is the sum of the two new faces' energies. The rigid one moves the two sides apart with no atom relaxed, and the traction is its slope with the opening. r²SCAN relaxed a member in VASP 6.6.1 (a patched build), and any other functional is a single point on its structures, strained to its own lattice but for HSE06 and r²SCAN+rVV10. On the cases calculated so far, the main method missed its check against published measurements, most of them taken from abstracts or at second hand: Griffith's toughness was off by 31% (0.18 MPa√m) at the median of 37 measured planes of brittle crystals, and too low in 25, and the order was right in 92% of the pairs whose measurements differ by over 30%. The plane of lowest toughness was one that is seen to cleave most readily in 36 of 47 crystals."], "members": [{"member": "ZrO2", "note": "The clean slab's relaxation reaches its held middle, whose bonds changed by up to 4.5% and whose forces reach 1.1 eV/Å. So a thicker slab may give a lower work. ", "r2SCAN": 4.62, "PBEsol": 4.39, "r2SCAN+rVV10": 5.08}, {"member": "HfO2", "note": "The clean slab's relaxation reaches its held middle, whose bonds changed by up to 5.4% and whose forces reach 1.3 eV/Å. So a thicker slab may give a lower work. ", "r2SCAN": 5.0, "PBEsol": 4.71, "r2SCAN+rVV10": 5.49}], "agreement": {"margin": 0.03, "all methods": {"on_each_member's_sign": {"agree": 2, "disagree": 0}, "on_each_pair's_order": {"agree": 1, "disagree": 0}}, "PBEsol against r2SCAN": {"on_each_member's_sign": {"agree": 2, "disagree": 0}, "on_each_pair's_order": {"agree": 1, "disagree": 0}, "mean_difference": -0.26, "mean_absolute_difference_as_percent_of_the_mean_size": 5.4, "mean_absolute_difference_in_changes_between_members_as_percent_of_their_mean_size": 15.8}, "r2SCAN+rVV10 against r2SCAN": {"on_each_member's_sign": {"agree": 2, "disagree": 0}, "on_each_pair's_order": {"agree": 1, "disagree": 0}, "mean_difference": 0.475, "mean_absolute_difference_as_percent_of_the_mean_size": 9.9, "mean_absolute_difference_in_changes_between_members_as_percent_of_their_mean_size": 7.9}}}, {"quantity": "the peak of the rigid traction, in GPa", "methods_and_checks": ["The work of separation is the energy to part the crystal at a cut, per unit area, and so is the sum of the two new faces' energies. The rigid one moves the two sides apart with no atom relaxed, and the traction is its slope with the opening. r²SCAN relaxed a member in VASP 6.6.1 (a patched build), and any other functional is a single point on its structures, strained to its own lattice but for HSE06 and r²SCAN+rVV10. On the cases calculated so far, the main method missed its check against published measurements, most of them taken from abstracts or at second hand: Griffith's toughness was off by 31% (0.18 MPa√m) at the median of 37 measured planes of brittle crystals, and too low in 25, and the order was right in 92% of the pairs whose measurements differ by over 30%. The plane of lowest toughness was one that is seen to cleave most readily in 36 of 47 crystals."], "members": [{"member": "ZrO2", "note": "The clean slab's relaxation reaches its held middle, whose bonds changed by up to 4.5% and whose forces reach 1.1 eV/Å. So a thicker slab may give a lower work. ", "r2SCAN": 33.3, "PBEsol": 32.6, "r2SCAN+rVV10": 34.7}, {"member": "HfO2", "note": "The clean slab's relaxation reaches its held middle, whose bonds changed by up to 5.4% and whose forces reach 1.3 eV/Å. So a thicker slab may give a lower work. ", "r2SCAN": 36.4, "PBEsol": 35.2, "r2SCAN+rVV10": 38.1}], "agreement": {"margin": 0.3, "all methods": {"on_each_member's_sign": {"agree": 2, "disagree": 0}, "on_each_pair's_order": {"agree": 1, "disagree": 0}}, "PBEsol against r2SCAN": {"on_each_member's_sign": {"agree": 2, "disagree": 0}, "on_each_pair's_order": {"agree": 1, "disagree": 0}, "mean_difference": -0.95, "mean_absolute_difference_as_percent_of_the_mean_size": 2.7, "mean_absolute_difference_in_changes_between_members_as_percent_of_their_mean_size": 16.1}, "r2SCAN+rVV10 against r2SCAN": {"on_each_member's_sign": {"agree": 2, "disagree": 0}, "on_each_pair's_order": {"agree": 1, "disagree": 0}, "mean_difference": 1.55, "mean_absolute_difference_as_percent_of_the_mean_size": 4.4, "mean_absolute_difference_in_changes_between_members_as_percent_of_their_mean_size": 9.7}}}, {"quantity": "Griffith's toughness at its least, in MPa√m", "methods_and_checks": ["The work of separation is the energy to part the crystal at a cut, per unit area, and so is the sum of the two new faces' energies. The rigid one moves the two sides apart with no atom relaxed, and the traction is its slope with the opening. r²SCAN relaxed a member in VASP 6.6.1 (a patched build), and any other functional is a single point on its structures, strained to its own lattice but for HSE06 and r²SCAN+rVV10. On the cases calculated so far, the main method missed its check against published measurements, most of them taken from abstracts or at second hand: Griffith's toughness was off by 31% (0.18 MPa√m) at the median of 37 measured planes of brittle crystals, and too low in 25, and the order was right in 92% of the pairs whose measurements differ by over 30%. The plane of lowest toughness was one that is seen to cleave most readily in 36 of 47 crystals."], "members": [{"member": "ZrO2", "note": "The clean slab's relaxation reaches its held middle, whose bonds changed by up to 4.5% and whose forces reach 1.1 eV/Å. So a thicker slab may give a lower work. ", "r2SCAN": 0.73}, {"member": "HfO2", "note": "The clean slab's relaxation reaches its held middle, whose bonds changed by up to 5.4% and whose forces reach 1.3 eV/Å. So a thicker slab may give a lower work. ", "r2SCAN": 0.74}]}]}